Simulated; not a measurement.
{"material": "Pm-3m PrMg(100) on C222₁ BaNb₂O₆(021)", "family": "metals on semiconductors and insulators", "design": {"substrate": "BaNb2O6", "film": "PrMg", "fit": 1}, "method": "One abrupt interface between two stoichiometric slabs in vacuum, at 0 K, with the film strained to the substrate. Indices are on the axes of each space group's standard setting. Each crystal was relaxed beforehand in r²SCAN+rVV10 in VASP. The learned potential PET-MAD ranked its faces and endings, and with D3 chose the arrangement, and but for magnetic metals and some other magnets set the film's thinning and inner displacements and each slab's far face, which DFT holds as they are. r²SCAN+rVV10 in our DFT code (PAW, 480 eV, dipole correction) relaxed up to 6 Å on each side of the interface, and the same atoms of each slab alone, for up to three pairs of endings. The values are those of the pair with the highest work of separation less the cost of its two cuts, which is the potential's less what the bare slabs gain in DFT. Band edges are those of the unstrained bulk crystals in HSE06, plus any spin–orbit shift from r²SCAN in VASP, lined up by the atoms' potentials in each slab's middle, and followed to the interface along any field there.", "check_against_measurements": {"summary": "The barriers were compared with published measurements on 249 pairs, whatever face was measured and with a pair's two barriers related by its measured gap, and were 0.45 eV off for electrons and 0.53 for holes (root mean square), with the largest misses on wide gaps. Their differences between two substrates under one metal beat predicting none, though for electrons only narrowly without the gaps of over 5 eV, but those between two metals on one substrate didn't: they were 0.44 eV off against 0.38, though 70% of those measured at 0.2 eV or more had the right sign. The works were compared with those of 62 pairs, mostly from liquid drops on ceramics or glass and then raised by 28% (the median by which the solid metals' calculated surface energies exceed their liquids' measured surface tensions), and were 0.76 J/m² too high on average, most of all on nitrides, SiC and diamond, and their differences were worse than predicting none (1.04 against 0.54 J/m²). The dipole is unchecked. Where two metals' barriers were calculated to differ by 0.65 eV or more, the measured difference was typically a third of that, so a ranking of metals is the calculation's, and may not hold in real contacts. The 25 electron barriers that were calculated at 0.6 eV or less, with 1.5 eV or more for holes, were 0.5 eV too low on average. About a fifth of the library was added after this comparison: most of its magnets, ordered alloys and semimetals, every crystal of over 24 atoms, and those with Pr, Nd or a noble gas. Eleven electron barriers with those metals, seven of them Cr's, were then 0.77 eV off, or 0.43 without Cr on BN, which was 2.2 eV too low. Three more were stopped unfinished.", "properties": {"electron barrier": {"bar": "missed, with an error in a change of substrate of 0.63 eV, against a bar of 0.40 and 1.31 for predicting no change", "least_change_taken_as_resolved": "0.65 eV"}, "hole barrier": {"bar": "missed, with an error in a change of substrate of 0.80 eV, against a bar of 0.40 and 1.71 for predicting no change", "least_change_taken_as_resolved": "0.8 eV"}}, "failed": {"a barrier's change between two metals on one substrate": "an error of 0.44 eV, against a bar of 0.40 and 0.38 for predicting no change", "work of separation": "an error in a change of 1.04 J/m², against a bar of 0.45 and 0.54 for predicting no change"}}, "known_limit": "Against measurements of liquid metals on crystals with a gap, this method's works of separation did worse than predicting no change. They are those of ideal, clean faces, and can be many times the measured ones, above all on diamond, SiC and nitrides.", "warnings": ["The 4f electrons of Pr are held in the core, as for a trivalent atom, by pslibrary's PAW files with an added f projector that was set by agreement with VASP.", "Only those faces of BaNb₂O₆ that have small cells were tried, so it may have one of lower energy.", "Nothing tests how far the two crystals would react in time, or whether this interface could be grown. Other faces, endings or oxygen contents can give very different values."], "caution": "Some of these results are doubtful; see the notes after them.", "substrate": {"formula": "BaNb2O6", "space_group": "C222_1", "lattice_lengths_A": [7.748, 12.237, 10.291], "face": "(021)", "cells_in_the_ending": 1, "outer_planes_before_relaxing": "BaO₃, Ba at 0.6 Å, Nb₂O₅ at 1.5 Å, Nb₂ at 1.9 Å (the cut goes through a plane of Ba₂O₆, and leaves it partly filled, with BaO₃)", "on_the_relaxed_bare_face": "each element's outermost atom lies at a depth of 0.0 Å for O, 0.5 Å for Ba and 1.6 Å for Nb", "hse06_gap_eV": 4.34, "r2scan_rvv10_gap_without_spin_orbit_coupling_eV": 3.36, "spin_orbit_coupling_included": true, "bare_ionisation_energy_eV": 7.12, "bare_electron_affinity_eV": 2.78}, "film": {"formula": "PrMg", "space_group": "Pm-3m", "lattice_lengths_A": [3.909, 3.909, 3.909], "face": "(100)", "cells_in_the_ending": 1, "outer_planes_before_relaxing": "Pr, Mg at 2.0 Å", "on_the_relaxed_bare_face": "each element's outermost atom lies at a depth of 0.0 Å for Pr and 1.9 Å for Mg", "note": "The lattice lengths are the unstrained crystal's, and the bare levels the strained film's.", "bare_work_function_eV": 2.57}, "fit": "6 cells of PrMg(100) on 1 of BaNb₂O₆(021), with [001] along [100], in 92.8 Å² and 180 atoms; the film is strained by +2.1% and −0.9% in the plane and −1.1% along its normal", "values": {"electron_barrier_eV": 0.24, "hole_barrier_eV": 4.1, "work_of_separation_J_per_m2": 1.35, "shortest_distance_across_A": 2.34, "interface_dipole_eV": -0.44}, "standard_errors": {"electron_barrier_eV": 0.2, "hole_barrier_eV": 0.2, "interface_dipole_eV": 0.2}, "definitions": {"electron_barrier_eV": "The substrate's conduction edge less the Fermi level.", "hole_barrier_eV": "The Fermi level less the substrate's valence edge.", "work_of_separation_J_per_m2": "The energy to part the interface into two relaxed slabs, with the film still strained.", "shortest_distance_across_A": "The shortest distance between an atom of the substrate and one of the film.", "interface_dipole_eV": "How far joining raises the film's levels against the substrate's, from where a common vacuum level puts them.", "standard_errors": "Rough allowances for tied endings, a field in a slab, charge in r²SCAN's bands or a semimetal's gap on the k-mesh. They aren't statistical, and leave out the method's own error."}, "search": ["the learned potential PET-MAD, with D3's dispersion, relaxed 32 placings of 2 pairs of endings, and has a work of separation of 1.53 J/m² for this one", "BaNb₂O₆ ends, before relaxing and in one cell of its face, in BaO₃, Ba at 0.6 Å, Nb₂O₅ at 1.5 Å, Nb₂ at 1.9 Å (the cut goes through a plane of Ba₂O₆, and leaves it partly filled, with BaO₃)", "PrMg ends, before relaxing and in one cell of its face, in Pr, Mg at 2.0 Å", "the potential has no spin, and was given La in place of Pr"], "other_endings": ["in the same DFT with PrMg ending in Mg, Pr at 2.0 Å, which ranks 0.56 J/m² behind: electron barrier 0.27 eV, hole barrier 4.07 eV, dipole +0.48 eV and work of separation 0.79 J/m², with a bare work function of 3.53 eV for PrMg and Mg–O nearest across (its joined cell's furthest atom, of Mg, moved 0.94 Å; less sure, for charge in r²SCAN's own bands)"], "bonding": "shortest distance across 2.34 Å (Pr–O, the film's atom first); contacts within 1.17 times their covalent radii and 0.7 Å of both atoms' shortest: Pr–O 14.0 per nm² at 2.34–3.08 Å", "structure": {"cell_A": [[7.748, 0.0, 0.0], [-3.874, 11.973, 0.0], [0.0, 0.0, 46.08]], "symbols": "O Ba O O Ba O Nb O O Nb O O Nb Nb O O O O O O O O Nb Nb O O Nb O O Nb O Ba O O Ba O O Ba O O Ba O Nb O O Nb O O Nb Nb O O O O O O O O Nb Nb O O Nb O O Nb O Ba O O Ba O O Ba O O Ba O Nb O O Nb O O Nb Nb O O O O O O O O Nb Nb O O Nb O O Nb O Ba O O Ba O O Ba O O Ba O Nb O O Nb O O Nb Nb O O O O O O O O Nb Nb O O Nb O O Nb O Ba O O Ba O Mg Pr Mg Pr Mg Pr Mg Pr Mg Pr Mg Pr Mg Pr Mg Pr Mg Pr Mg Pr Mg Pr Mg Pr Mg Pr Mg Pr Mg Pr Mg Pr Mg Pr Mg Pr", "substrate_atoms": 144, "positions_from_the_learned_potential_A": [[5.54, 0.83, 6.63], [3.91, 8.93, 7.08], [2.1, 7.1, 6.94], [-2.1, 6.92, 6.85], [3.98, 2.82, 7.58], [-3.7, 11.83, 7.82], [1.88, 6.39, 8.56], [-1.73, 10.06, 8.38], [-0.01, 6.03, 8.58], [-1.94, 6.27, 8.49], [3.92, 6.63, 8.91], [1.82, 10.15, 8.24], [1.92, 0.05, 8.76], [6.02, 0.12, 8.18], [6.1, 1.84, 9.13], [1.6, 1.94, 9.06], [3.72, 0.36, 8.45], [2.3, 4.54, 8.95], [5.49, 4.42, 8.85], [3.92, 9.24, 9.81], [1.68, 7.6, 10.05], [-1.62, 7.48, 10.09], [-1.95, 9.36, 10.16], [1.86, 9.67, 10.18], [-2.11, 11.52, 10.52], [3.87, 2.82, 10.41], [6.01, 3.24, 10.43], [0.01, 3.8, 10.49], [2.16, 11.52, 10.4], [2.04, 3.26, 10.44], [0.01, 9.77, 10.58], [3.85, 6.77, 11.6], [6.07, 2.05, 11.99], [1.71, 2.06, 11.99], [3.93, 0.36, 12.07], [-2.39, 9.37, 12.05], [2.42, 9.41, 12.05], [0.0, 6.32, 12.06], [5.56, 4.56, 11.96], [2.2, 4.58, 12.0], [-0.0, 0.07, 12.57], [-0.0, 8.93, 13.45], [5.94, 3.41, 13.55], [2.19, 7.16, 13.56], [3.88, 2.87, 13.57], [2.09, 3.34, 13.57], [-0.01, 3.86, 13.58], [-2.19, 7.15, 13.58], [1.79, 9.16, 13.85], [-2.06, 9.17, 13.92], [-1.65, 11.09, 14.16], [1.65, 11.1, 14.17], [3.88, 9.41, 14.31], [6.25, 1.83, 14.65], [1.46, 1.83, 14.65], [0.01, 6.22, 14.98], [5.52, 4.54, 15.13], [2.23, 4.54, 15.13], [1.81, 6.47, 15.37], [-2.09, 6.48, 15.44], [1.68, 8.48, 15.71], [3.87, 11.77, 15.71], [2.09, 0.32, 15.72], [3.88, 0.79, 15.72], [-1.69, 8.47, 15.74], [5.94, 0.26, 15.74], [3.87, 6.7, 15.84], [0.0, 3.59, 16.72], [-1.68, 10.99, 17.2], [1.69, 10.97, 17.22], [3.87, 9.27, 17.24], [1.5, 6.25, 17.28], [-1.46, 6.25, 17.28], [3.87, 3.24, 17.31], [1.69, 1.54, 17.33], [6.06, 1.52, 17.35], [0.0, 8.92, 17.83], [3.87, 5.81, 18.71], [2.06, 0.28, 18.81], [6.06, 4.04, 18.82], [3.88, 11.72, 18.83], [5.96, 0.21, 18.83], [3.87, 0.73, 18.84], [1.68, 4.02, 18.84], [5.66, 6.03, 19.11], [1.81, 6.04, 19.18], [2.23, 7.97, 19.42], [-2.23, 7.97, 19.42], [0.01, 6.28, 19.57], [-1.5, 10.68, 19.9], [1.46, 10.68, 19.9], [3.88, 3.1, 20.24], [1.65, 1.41, 20.39], [6.1, 1.41, 20.39], [5.69, 3.34, 20.63], [1.79, 3.35, 20.7], [5.56, 5.36, 20.97], [-0.01, 8.65, 20.97], [2.09, 9.17, 20.98], [3.88, 9.63, 20.98], [2.19, 5.34, 20.99], [-1.81, 9.1, 21.0], [-0.0, 3.57, 21.1], [3.87, 0.46, 21.98], [2.17, 7.86, 22.49], [-2.23, 7.85, 22.5], [-0.03, 6.16, 22.36], [5.41, 3.25, 22.63], [2.41, 3.14, 22.57], [-0.01, 0.09, 22.48], [1.67, 10.4, 22.6], [-1.69, 10.4, 22.6], [3.86, 5.77, 23.0], [0.01, 2.79, 24.09], [1.7, 9.08, 24.04], [2.11, 0.86, 24.19], [-0.07, 8.52, 24.05], [-2.04, 9.15, 24.04], [3.86, 9.54, 24.12], [5.62, 0.92, 24.27], [1.97, 2.74, 24.38], [5.86, 2.89, 24.44], [5.95, 4.67, 25.3], [1.76, 4.88, 24.85], [3.84, 3.06, 24.88], [2.29, 7.64, 25.32], [-2.37, 7.59, 25.33], [-3.84, 11.96, 25.98], [1.6, 10.39, 25.49], [-1.67, 10.36, 25.57], [2.03, 0.17, 26.24], [5.89, 0.19, 26.13], [1.63, 2.24, 26.37], [3.77, 5.99, 26.96], [-1.86, 6.21, 26.49], [0.03, 6.72, 26.68], [6.12, 2.2, 26.47], [1.88, 6.01, 26.29], [3.89, 0.44, 26.88], [3.77, 9.26, 26.77], [6.09, 4.81, 28.32], [1.43, 4.87, 27.86], [3.85, 3.23, 27.4], [2.36, 11.5, 28.04], [6.31, 1.32, 39.45], [0.49, 11.31, 37.43], [6.31, 1.33, 35.43], [0.44, 11.35, 33.24], [6.47, 1.2, 31.47], [0.31, 11.45, 29.1], [2.43, 1.32, 39.45], [-3.38, 11.31, 37.43], [2.43, 1.33, 35.43], [-3.34, 11.15, 33.34], [2.24, 1.67, 31.07], [-3.55, 11.27, 29.48], [-1.44, 5.32, 39.45], [4.37, 3.32, 37.43], [-1.44, 5.32, 35.43], [4.32, 3.28, 33.4], [-1.16, 5.65, 32.08], [5.0, 3.71, 30.45], [2.43, 5.32, 39.45], [0.49, 3.32, 37.43], [2.43, 5.32, 35.43], [0.44, 3.2, 33.53], [2.14, 5.17, 31.58], [0.03, 3.02, 27.9], [-1.44, 9.31, 39.45], [4.37, 7.31, 37.43], [-1.44, 9.31, 35.43], [4.21, 7.32, 33.38], [-1.4, 9.01, 31.23], [4.29, 6.63, 29.39], [2.43, 9.31, 39.45], [0.49, 7.31, 37.43], [2.43, 9.31, 35.43], [0.66, 7.52, 33.58], [2.22, 9.03, 31.04], [0.05, 6.56, 29.15]], "relaxed_positions_A": [[5.54, 0.83, 6.63], [3.91, 8.93, 7.08], [2.1, 7.1, 6.94], [-2.1, 6.92, 6.85], [3.98, 2.82, 7.58], [-3.7, 11.83, 7.82], [1.88, 6.39, 8.56], [-1.73, 10.06, 8.38], [-0.01, 6.03, 8.58], [-1.94, 6.27, 8.49], [3.92, 6.63, 8.91], [1.82, 10.15, 8.24], [1.92, 0.05, 8.76], [6.02, 0.12, 8.18], [6.1, 1.84, 9.13], [1.6, 1.94, 9.06], [3.72, 0.36, 8.45], [2.3, 4.54, 8.95], [5.49, 4.42, 8.85], [3.92, 9.24, 9.81], [1.68, 7.6, 10.05], [-1.62, 7.48, 10.09], [-1.95, 9.36, 10.16], [1.86, 9.67, 10.18], [-2.11, 11.52, 10.52], [3.87, 2.82, 10.41], [6.01, 3.24, 10.43], [0.01, 3.8, 10.49], [2.16, 11.52, 10.4], [2.04, 3.26, 10.44], [0.01, 9.77, 10.58], [3.85, 6.77, 11.6], [6.07, 2.05, 11.99], [1.71, 2.06, 11.99], [3.93, 0.36, 12.07], [-2.39, 9.37, 12.05], [2.42, 9.41, 12.05], [0.0, 6.32, 12.06], [5.56, 4.56, 11.96], [2.2, 4.58, 12.0], [0.0, 0.07, 12.57], [-0.0, 8.93, 13.45], [5.94, 3.41, 13.55], [2.19, 7.16, 13.56], [3.88, 2.87, 13.57], [2.09, 3.34, 13.57], [-0.01, 3.86, 13.58], [-2.19, 7.15, 13.58], [1.79, 9.16, 13.85], [-2.06, 9.17, 13.92], [-1.65, 11.09, 14.16], [1.65, 11.1, 14.17], [3.88, 9.41, 14.31], [6.25, 1.83, 14.65], [1.46, 1.83, 14.65], [0.01, 6.22, 14.98], [5.52, 4.54, 15.13], [2.23, 4.54, 15.13], [1.81, 6.47, 15.37], [-2.09, 6.48, 15.44], [1.68, 8.48, 15.71], [3.87, 11.77, 15.71], [2.09, 0.32, 15.72], [3.88, 0.79, 15.72], [-1.69, 8.47, 15.74], [5.94, 0.26, 15.74], [3.87, 6.7, 15.84], [0.0, 3.59, 16.72], [-1.68, 10.99, 17.2], [1.69, 10.97, 17.22], [3.87, 9.27, 17.24], [1.5, 6.25, 17.28], [-1.46, 6.25, 17.28], [3.87, 3.24, 17.31], [1.69, 1.54, 17.33], [6.06, 1.52, 17.35], [0.0, 8.92, 17.83], [3.87, 5.81, 18.71], [2.06, 0.28, 18.81], [6.06, 4.04, 18.82], [3.88, 11.72, 18.83], [5.96, 0.21, 18.83], [3.87, 0.73, 18.84], [1.68, 4.02, 18.84], [5.66, 6.03, 19.11], [1.81, 6.04, 19.18], [2.23, 7.97, 19.42], [-2.23, 7.97, 19.42], [0.01, 6.28, 19.57], [-1.5, 10.68, 19.9], [1.46, 10.68, 19.9], [3.88, 3.1, 20.24], [1.65, 1.41, 20.39], [6.1, 1.41, 20.39], [5.69, 3.34, 20.63], [1.79, 3.35, 20.7], [5.56, 5.36, 20.97], [-0.01, 8.65, 20.97], [2.09, 9.17, 20.98], [3.88, 9.63, 20.98], [2.19, 5.34, 20.99], [-1.81, 9.1, 21.0], [-0.0, 3.57, 21.1], [3.87, 0.46, 21.98], [2.17, 7.83, 22.45], [-2.22, 7.81, 22.45], [-0.02, 6.15, 22.4], [5.41, 3.26, 22.59], [2.4, 3.17, 22.54], [-0.01, 0.04, 22.64], [1.66, 10.37, 22.59], [-1.69, 10.38, 22.58], [3.85, 5.77, 23.05], [-0.0, 2.82, 24.05], [1.71, 9.04, 24.05], [2.11, 0.88, 24.15], [-0.06, 8.47, 24.03], [-2.04, 9.1, 24.05], [3.86, 9.5, 24.09], [5.61, 0.92, 24.21], [1.94, 2.77, 24.38], [5.83, 2.85, 24.42], [5.91, 4.64, 25.3], [1.82, 4.88, 24.88], [3.85, 3.04, 24.82], [2.29, 7.6, 25.29], [-2.38, 7.54, 25.3], [-3.84, 11.92, 25.83], [1.6, 10.35, 25.47], [-1.63, 10.35, 25.5], [2.04, 0.17, 26.15], [5.91, 0.17, 26.12], [1.64, 2.26, 26.34], [3.83, 6.0, 27.02], [-1.87, 6.17, 26.49], [-0.0, 6.63, 26.65], [6.12, 2.16, 26.43], [1.89, 6.01, 26.38], [3.88, 0.4, 26.82], [3.76, 9.27, 26.78], [6.14, 4.73, 28.27], [1.43, 4.84, 27.86], [3.85, 3.25, 27.34], [2.44, 11.55, 27.97], [6.22, 1.34, 39.34], [0.41, 11.32, 37.32], [6.22, 1.35, 35.32], [0.35, 11.3, 33.18], [6.33, 1.21, 31.52], [0.33, 11.53, 29.07], [2.35, 1.34, 39.34], [-3.46, 11.32, 37.32], [2.35, 1.35, 35.32], [-3.41, 11.18, 33.31], [2.29, 1.62, 31.14], [-3.56, 11.32, 29.56], [-1.52, 5.33, 39.34], [4.28, 3.34, 37.32], [-1.53, 5.34, 35.32], [4.23, 3.34, 33.47], [-1.33, 5.67, 32.03], [5.09, 3.7, 30.25], [2.35, 5.33, 39.34], [0.41, 3.34, 37.32], [2.35, 5.34, 35.32], [0.37, 3.27, 33.36], [2.2, 5.23, 31.54], [0.05, 2.91, 27.93], [-1.52, 9.32, 39.34], [4.28, 7.33, 37.32], [-1.53, 9.33, 35.32], [4.2, 7.41, 33.37], [-1.43, 9.07, 31.21], [4.13, 6.8, 29.33], [2.35, 9.32, 39.34], [0.41, 7.33, 37.32], [2.35, 9.33, 35.32], [0.54, 7.46, 33.54], [2.13, 9.07, 31.08], [0.02, 6.51, 29.13]], "largest_force_eV_per_A": 0.04}, "notes_on_the_results": {"warnings": ["BaNb₂O₆'s bare levels, and so the dipole, are those of its partly filled plane, and may be far from a real surface's. So may the line-up, where the crystals hardly bond.", "The Fermi level has reached r²SCAN's own conduction band, whose carriers hold it back, so the barriers are less sure. The edges are read just behind the relaxed atoms.", "The joined cell has rearranged, moving an atom of Pr in PrMg by 1.6 Å, and another search could end elsewhere.", "The crystals have begun to react or mix, and the values include that. These atoms have lost at least half of their shortest bonds to their own crystal, and are bonded to the other: 1 Pr of PrMg (from Mg to O).", "In the joined cell, through much of the slab of PrMg, some distances between neighbours have changed by about 0.4 Å beyond any strain, so it may no longer have the structure that is named."]}, "run_times": ["structure search with the learned potential PET-MAD and D3 (180 atoms): 458 s on 16 vCPUs (Intel Xeon).", "r²SCAN+rVV10 potentials and edges of a bulk crystal in our DFT code (36 atoms): 14 s on 16 vCPUs (AMD EPYC).", "HSE06 band edges of a bulk crystal in our DFT code (36 atoms): 18 s on 60 vCPUs (AMD EPYC).", "r²SCAN+rVV10 relaxation of a slab in our DFT code, 3 runs (144 to 180 atoms): 336 to 1,174 s each on 16 vCPUs (Intel Xeon).", "r²SCAN+rVV10 single point of a slab in our DFT code, 2 runs (180 atoms): 282 to 291 s each on 60 vCPUs (Intel Xeon).", "r²SCAN+rVV10 single point of a slab in our DFT code (144 atoms): 339 s on 16 vCPUs (Intel Xeon).", "r²SCAN+rVV10 relaxation of a slab in our DFT code, 2 runs (36 atoms): 81 to 99 s each on 16 vCPUs (Intel Xeon).", "r²SCAN+rVV10 single point of a slab in our DFT code, 2 runs (36 atoms): 123 to 228 s each on 16 vCPUs (Intel Xeon)."]}